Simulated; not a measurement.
{"series": "Defects on a site of Ga in β-Ga2O3, at the charge -1", "what_changes": "the guest", "about": "These values are gathered from the members' own records, and the series may have further members that aren't given here. A pair of members is compared in the methods that have both. The methods disagree on it if two put it in opposite orders, each by more than any stated margin, and it's otherwise too close to tell if one is within that margin. Signs are counted likewise. A percentage is null where the mean size is within the margin. Agreement between methods doesn't show that they're right.", "quantities": [{"quantity": "the relaxation volume with the Fermi level tied to the valence band's edge, in Å³", "methods_and_checks": ["Plane-wave PAW DFT, from supercells' stresses, with each method on its own lattice. Against measurements, and as a share of their mean size, HSE06 missed the volumes of 12 dopants in Si, Ge, GaAs and diamond by 20% on average, the pressure shifts of 16 levels in Si, Ge, GaAs and InP by 19%, and the traceless dipoles of 6 defects in Si and diamond by 26%, with every clear sign right. Most of those levels' shifts are largely the band's own. No other host was checked, and so no oxide or nitride."], "members": [{"member": "Ag on a site of Ga", "HSE06": 10.3, "DD-r²SCAN": 10.0, "r²SCAN": 10.4}, {"member": "Be on a site of Ga", "HSE06": -7.1, "DD-r²SCAN": -6.8, "r²SCAN": -6.9}, {"member": "Ca on a site of Ga", "HSE06": 12.8, "DD-r²SCAN": 12.5, "r²SCAN": 12.7, "HSEsol": 12.2}, {"member": "Cd on a site of Ga", "HSE06": 11.7, "DD-r²SCAN": 11.3, "r²SCAN": 11.6}, {"member": "Co on a site of Ga", "HSE06": 3.9, "DD-r²SCAN": 4.0, "r²SCAN": 3.7}, {"member": "Cu on a site of Ga", "HSE06": 3.1, "DD-r²SCAN": 3.0, "r²SCAN": 2.9}, {"member": "Fe on a site of Ga", "HSE06": 5.2, "DD-r²SCAN": 5.2, "r²SCAN": 5.3}, {"member": "Hg on a site of Ga", "HSE06": 13.9, "DD-r²SCAN": 13.5, "r²SCAN": 13.9}, {"member": "Li on a site of Ga", "HSE06": 1.6, "DD-r²SCAN": 1.5, "r²SCAN": 1.1, "HSEsol": 1.3}, {"member": "Mg on a site of Ga", "HSE06": 3.2, "DD-r²SCAN": 3.0, "r²SCAN": 3.1, "HSEsol": 3.0}, {"member": "Mn on a site of Ga", "HSE06": 7.2, "DD-r²SCAN": 7.1, "r²SCAN": 7.0}, {"member": "Na on a site of Ga", "HSE06": 9.5, "DD-r²SCAN": 9.0, "HSEsol": 8.5}, {"member": "Ni on a site of Ga", "HSE06": 2.6, "DD-r²SCAN": 2.7, "r²SCAN": 2.4}, {"member": "Pb on a site of Ga", "HSE06": 20.0, "DD-r²SCAN": 19.4, "r²SCAN": 20.0}, {"member": "Pd on a site of Ga", "HSE06": 9.0, "DD-r²SCAN": 9.0, "r²SCAN": 9.1}, {"member": "Pt on a site of Ga", "HSE06": 9.3, "DD-r²SCAN": 9.2, "r²SCAN": 9.6}, {"member": "Sr on a site of Ga", "HSE06": 18.1, "DD-r²SCAN": 17.7, "r²SCAN": 18.1}, {"member": "Zn on a site of Ga", "HSE06": 4.2, "DD-r²SCAN": 3.9, "r²SCAN": 4.0, "HSEsol": 3.8}], "agreement": {"margin": 0.7, "all methods": {"on_each_member's_sign": {"agree": 18, "disagree": 0}, "on_each_pair's_order": {"agree": 145, "disagree": 0, "too_close_to_tell": 8}}, "DD-r²SCAN against HSE06": {"on_each_member's_sign": {"agree": 18, "disagree": 0}, "on_each_pair's_order": {"agree": 145, "disagree": 0, "too_close_to_tell": 8}, "mean_difference": -0.183, "mean_absolute_difference_as_percent_of_the_mean_size": 2.8, "mean_absolute_difference_in_changes_between_members_as_percent_of_their_mean_size": 3.7}, "r²SCAN against HSE06": {"on_each_member's_sign": {"agree": 17, "disagree": 0}, "on_each_pair's_order": {"agree": 130, "disagree": 0, "too_close_to_tell": 6}, "mean_difference": -0.0588, "mean_absolute_difference_as_percent_of_the_mean_size": 1.8, "mean_absolute_difference_in_changes_between_members_as_percent_of_their_mean_size": 2.8}, "HSEsol against HSE06": {"on_each_member's_sign": {"agree": 5, "disagree": 0}, "on_each_pair's_order": {"agree": 10, "disagree": 0}, "mean_difference": -0.5, "mean_absolute_difference_as_percent_of_the_mean_size": 8.0, "mean_absolute_difference_in_changes_between_members_as_percent_of_their_mean_size": 6.6}}}]}